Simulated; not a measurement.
{"material": "amorphous Si₉₅Mg₅ oxynitride with 15% N", "family": "silicate, aluminate and oxynitride glasses", "design": {"Al": 0, "Mg": 5, "Sr": 0, "La": 0, "Y": 0, "Sc": 0, "Ta": 0, "Ti": 0, "nitrogen": 15}, "nominal_atomic_percent": {"Si": 33.76, "Mg": 1.78, "O": 54.79, "N": 9.67}, "method": "One small cell of this glass, which a learned potential quenched from the melt. r²SCAN in the DFT code relaxed the atoms without spin, in a cell whose volume the potential had set, and HSE06 was run on the result. A gap lies between a cell's highest filled and lowest empty levels at Γ, so tail and defect states count. The formation energy is from the elements' crystals and O₂ and N₂ molecules, with no correction. The quench is many orders of magnitude faster than any real melt's, and the glass has no hydrogen or pores, so a deposited film may be denser or lighter. This composition may crystallise, unmix or lose nitrogen when it is really melted.", "check_against_measurements": "None of these values has been checked against measurements.", "atoms_in_the_cell": {"Mg": 2, "N": 8, "O": 44, "Si": 27}, "shows_crystalline_order": false, "formation_energy_ev_per_atom": -2.593, "r2scan_gap_ev": 4.031, "hse06_gap_ev": 4.999, "relaxation": {"converged": true, "steps": 7, "energy_change_ev": -0.088, "largest_force_left_ev_per_angstrom": 0.028}, "structure_from_the_learned_potential": {"cubic_cell_side_angstrom": 10.378, "positions_angstrom": {"Mg": [[4.235, 2.391, 2.518], [10.045, 9.289, 8.0]], "N": [[3.104, 3.49, 1.152], [7.342, 10.03, 1.001], [0.726, 2.003, 10.318], [6.324, 2.121, 0.551], [8.395, 8.678, 3.278], [7.019, 6.367, 9.273], [5.891, 2.691, 4.683], [8.847, 2.241, 5.524]], "O": [[3.068, 8.245, 2.939], [4.107, 6.473, 4.829], [1.05, 7.244, 1.517], [3.864, 4.136, 6.043], [10.367, 3.335, 7.654], [2.312, 2.09, 8.152], [3.108, 2.645, 4.162], [2.821, 6.348, 7.163], [1.637, 6.062, 9.549], [3.995, 1.504, 6.243], [3.476, 7.853, 9.292], [5.501, 4.095, 2.015], [7.59, 0.713, 3.678], [7.779, 4.414, 0.627], [9.757, 7.232, 5.183], [0.696, 3.757, 5.065], [4.757, 5.075, 9.998], [1.48, 9.861, 1.268], [3.547, 10.112, 8.056], [5.024, 9.936, 10.199], [5.666, 7.782, 3.182], [7.714, 7.278, 6.789], [8.896, 4.953, 6.154], [3.936, 6.034, 2.08], [0.612, 4.611, 1.056], [4.919, 1.858, 8.65], [7.519, 1.056, 8.923], [0.026, 0.871, 7.509], [9.478, 6.414, 10.344], [5.315, 5.733, 7.354], [9.569, 9.764, 5.636], [7.523, 6.314, 4.295], [1.057, 2.546, 2.608], [4.877, 0.628, 2.25], [0.954, 1.231, 4.968], [6.621, 3.727, 8.636], [1.09, 8.154, 8.057], [5.696, 8.521, 8.078], [7.808, 3.093, 2.885], [8.119, 8.881, 8.791], [0.691, 8.89, 3.594], [7.451, 6.757, 1.623], [9.725, 10.196, 9.959], [9.634, 0.553, 2.034]], "Si": [[1.444, 2.584, 4.182], [9.711, 8.641, 4.398], [6.925, 3.4, 1.561], [7.438, 2.234, 4.283], [2.223, 7.144, 8.467], [5.776, 0.454, 0.983], [7.952, 6.001, 0.294], [8.228, 10.21, 2.481], [4.212, 4.729, 1.132], [5.863, 5.18, 8.795], [4.383, 2.772, 5.317], [7.088, 7.706, 8.217], [9.782, 3.618, 6.11], [0.629, 6.1, 0.431], [0.291, 0.514, 0.77], [9.978, 0.959, 5.841], [8.436, 6.4, 5.636], [7.244, 7.393, 3.091], [1.454, 3.215, 1.124], [0.735, 2.116, 8.494], [8.074, 10.175, 9.834], [1.608, 8.561, 2.296], [4.032, 5.715, 6.302], [3.682, 1.312, 7.79], [4.185, 7.107, 3.293], [4.437, 9.093, 8.947], [6.377, 2.232, 9.222]]}}, "structure_relaxed_by_dft": {"cubic_cell_side_angstrom": 10.378, "positions_angstrom": {"Mg": [[4.292, 2.382, 2.572], [10.052, 9.287, 8.012]], "N": [[3.125, 3.46, 1.172], [7.34, 10.051, 1.001], [0.729, 1.989, 10.327], [6.297, 2.122, 0.543], [8.394, 8.668, 3.282], [7.026, 6.374, 9.281], [5.846, 2.652, 4.635], [8.835, 2.258, 5.511]], "O": [[3.079, 8.243, 2.943], [4.128, 6.474, 4.833], [1.078, 7.24, 1.5], [3.893, 4.142, 6.074], [10.371, 3.337, 7.65], [2.297, 2.097, 8.161], [3.094, 2.69, 4.166], [2.826, 6.357, 7.159], [1.649, 6.057, 9.54], [3.956, 1.511, 6.238], [3.47, 7.86, 9.288], [5.518, 4.096, 2.03], [7.581, 0.705, 3.673], [7.783, 4.412, 0.61], [9.759, 7.248, 5.202], [0.684, 3.79, 5.063], [4.779, 5.062, 10.009], [1.488, 9.852, 1.261], [3.525, 10.114, 8.065], [5.026, 9.946, 10.194], [5.668, 7.774, 3.166], [7.706, 7.294, 6.787], [8.881, 4.965, 6.168], [3.925, 6.016, 2.085], [0.629, 4.601, 1.04], [4.916, 1.862, 8.628], [7.493, 1.041, 8.911], [0.018, 0.861, 7.509], [9.497, 6.414, 10.359], [5.327, 5.759, 7.372], [9.567, 9.786, 5.602], [7.517, 6.315, 4.305], [1.044, 2.557, 2.615], [4.888, 0.605, 2.278], [0.956, 1.256, 4.981], [6.624, 3.722, 8.606], [1.088, 8.149, 8.045], [5.685, 8.529, 8.073], [7.803, 3.075, 2.868], [8.122, 8.875, 8.785], [0.699, 8.878, 3.586], [7.462, 6.75, 1.629], [9.724, 10.179, 9.957], [9.639, 0.517, 2.04]], "Si": [[1.441, 2.612, 4.19], [9.716, 8.639, 4.387], [6.923, 3.4, 1.546], [7.405, 2.232, 4.261], [2.226, 7.149, 8.462], [5.756, 0.458, 0.992], [7.971, 5.999, 0.299], [8.222, 10.202, 2.484], [4.23, 4.707, 1.144], [5.87, 5.175, 8.804], [4.37, 2.778, 5.326], [7.068, 7.71, 8.215], [9.777, 3.631, 6.109], [0.652, 6.093, 0.426], [0.291, 0.498, 0.774], [9.969, 0.974, 5.83], [8.436, 6.415, 5.635], [7.239, 7.384, 3.093], [1.479, 3.213, 1.14], [0.725, 2.112, 8.49], [8.067, 10.178, 9.832], [1.625, 8.548, 2.29], [4.042, 5.728, 6.31], [3.665, 1.313, 7.787], [4.191, 7.093, 3.287], [4.428, 9.105, 8.946], [6.36, 2.238, 9.224]]}}, "run_times": ["a learned potential's quench at 7 K/ps in LAMMPS, 4 melts to a run, 4 runs (397 to 402 atoms): 2,982 to 3,090 s each on 4 vCPUs (AMD EPYC).", "a learned potential's quench of 6 small cells in LAMMPS (82 atoms): 160 s on 4 vCPUs (AMD EPYC).", "r²SCAN relaxation, 6 runs (81 to 82 atoms): 17 to 96 s each on 16 vCPUs (AMD EPYC, Intel Xeon).", "r²SCAN single point, 6 runs (81 to 82 atoms): 6 to 12 s each on 16 vCPUs (AMD EPYC, Intel Xeon).", "HSE06 single point, 6 runs (81 to 82 atoms): 15 to 27 s each on 16 vCPUs (AMD EPYC, Intel Xeon)."]}